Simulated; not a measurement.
{"property": "migration barrier, by several methods", "host": "Ge", "host_structure": "diamond-cubic", "defect": "interstitial Ru", "charge": 0, "unpaired_electrons": 2, "definition": "The highest point of the lowest path that was found on which the guest can travel without end in at least one direction, counted from the defect's lowest form (a form is a relaxed local minimum), at a fixed charge and spin. As for diffusion in equilibrium, the path needn't pass through that form, though a guest that starts there has to get out of it first. The guest may take a host atom's site while that atom stays beside it (within 3.3 Å for the lowest form, unless the path has a lower one, and about 4.7 Å on the way, or 0.3 Å more in the larger cell). It leaves out the energy to form the defect, and any trapping at others. That path is r²SCAN's, for travel in all three dimensions. A rough first look in r²SCAN tried the charges +2, +1 and 0. This one was taken as the lowest of those over part of the gap. It needn't be the stable one at a given Fermi level.", "in_every_method": "The structures are r²SCAN's, in fixed supercells on the host's r²SCAN lattice, and the other methods' values are at those. A method shares the doubts of those that it builds on. There is no zero-point, thermal or spin–orbit term, and the two functionals have no added dispersion term. The number of unpaired electrons is held.", "check_against_measurements": "The measured barriers were of guests and vacancies, mostly in silicon, all under 2.1 eV, and none of a halogen. RPA+ and CCSD(T) came no nearer than r²SCAN. The search can miss a lower form or path, which no later method would mend, and a measured barrier can include trapping or be along a harder direction.", "methods": [{"method": "r²SCAN", "program": "dft", "how": "Plane-wave PAW DFT, on the host's r²SCAN lattice, with the supercell fixed and all atoms free. Forms were relaxed from many starts and joined by climbing-image elastic bands, in r²SCAN at 420 eV, in 64 sites with 2×2×2 k-points. The search then went on from its low forms and hops in 216 sites with one mean-value k-point. In all it took 140 relaxations and 79 bands in r²SCAN. r²SCAN's barrier is from single points on the deciding structures, at 520 eV with 2×2×2 k-points. Those runs were made earlier, and aren't among the times below.", "known_error": "It missed 20 measured barriers in covalent semiconductors by 0.11 eV on average (at worst 0.75 too low).", "barrier_eV": 0.47}, {"method": "HSE06", "program": "dft", "how": "r²SCAN's value, plus the change from r²SCAN to HSE06 in self-consistent single points, in 64 sites at 520 eV with 2×2×2 k-points.", "known_error": "It missed 20 measured barriers in covalent semiconductors by 0.14 eV on average (at worst 0.76 too low).", "barrier_eV": 0.53}, {"method": "RPA+ on r²SCAN's orbitals", "program": "dft", "how": "r²SCAN's value, plus the change from r²SCAN to exact exchange with random-phase correlation and a local short-range correction, evaluated once on r²SCAN's orbitals. That is for the whole cell of 64 sites at 500 eV, without the cores' correlation, at the one k-point (½, ½, 0).", "known_error": "It missed 19 measured barriers in covalent semiconductors by 0.11 eV on average (at worst 0.78 too low). Another k-point moved its change by up to 0.24 eV in a test with a small gap, and by 0.03 or less in four others.", "doubts": ["Some of these results are doubtful; see the notes after them."], "barrier_eV": 0.47, "each_run_with_its_scf": ["49.3 minutes on 60 vCPUs, with 34 GiB", "32.2 minutes on 60 vCPUs, with 34 GiB"], "notes_on_the_results": {"doubts": ["r²SCAN's gap at that k-point is only 0.46 eV in one structure, and the RPA is unsure at small gaps."]}}, {"method": "RPA+ on HSE06's orbitals", "program": "dft", "how": "HSE06's value, plus the change from HSE06 to exact exchange with random-phase correlation and a local short-range correction, evaluated once on HSE06's orbitals. That is for the whole cell of 64 sites at 500 eV, without the cores' correlation, at the one k-point (½, ½, 0).", "known_error": "It missed 20 measured barriers in covalent semiconductors by 0.11 eV on average (at worst 0.77 too low). Other k-points moved its change by up to 0.05 eV in five hops in Si and Ge.", "doubts": ["Some of these results are doubtful; see the notes after them."], "barrier_eV": 0.5, "each_run_with_its_scf": ["37.0 minutes on 60 vCPUs, with 49 GiB", "86.7 minutes on 60 vCPUs, with 49 GiB"], "notes_on_the_results": {"doubts": ["The program warned of gap_may_close, as given below."]}}, {"method": "CCSD(T) embedded in RPA+", "program": "dft", "how": "The value in RPA+ on HSE06's orbitals, plus the change when coupled cluster with singles, doubles and perturbative triples replaces it for a region around the defect, in the same cell and at the same k-point. It keeps about 8 to 11 virtual natural orbitals for each occupied one, with an MP2 correction for more. The rest of the crystal stays in RPA+.", "known_error": "It missed 20 measured barriers in covalent semiconductors by 0.11 eV on average (at worst 0.73 too low). A larger region or more virtual orbitals moved it by up to 0.03 eV in five simple closed-shell hops.", "why_null": "It wasn't run, since a region of whole shells, with all the nearest neighbours of the atoms that change, would have over about 33 occupied orbitals, the limit that was set for these machines' memory.", "barrier_eV": null}], "warnings_in_those_runs": {"gap_may_close": "In an SCF for embedding: The band gap may be spurious or overestimated because this calculation uses exact exchange with too few k-points."}, "structures": {"about": "r²SCAN's places in the smaller cell, in Å, of the atoms near the change, at the minimum and then at the saddle, where like atoms are paired by nearness. The saddle needn't lie beside the minimum, so the arrows needn't show a single hop, and an atom's periodic image may be nearer to the guest than the place that is shown.", "unit_cell_ang": [[5.675, 0.0, 0.0], [0.0, 5.675, 0.0], [0.0, 0.0, 5.675]], "supercell_ang": [[0.0, -11.35, 0.0], [-11.35, 0.0, 0.0], [0.0, 0.0, -11.35]], "atoms": ["Ru 0.00 0.00 0.00 → 0.59 -0.46 -0.31", "Ge 2.85 0.01 -0.01 → 2.92 0.00 0.00", "Ge 1.46 -1.46 1.46 → 1.41 -1.60 1.64", "Ge 1.46 1.48 -1.47 → 1.38 1.57 -1.51", "Ge -1.47 -1.45 -1.47 → -1.48 -1.42 -1.44", "Ge -1.47 1.47 1.46 → -1.35 1.38 1.34", "Ge 0.00 -2.84 0.00 → 0.00 -2.93 0.04", "Ge 0.00 0.01 -2.86 → -0.02 0.06 -2.91", "Ge -0.01 0.01 2.85 → 0.01 -0.02 2.87", "Ge -2.86 0.01 0.00 → -2.88 0.00 -0.02", "Ge 0.00 2.86 -0.01 → -0.01 2.93 -0.04"]}, "run_times": ["r²SCAN single point, in the DFT code, 2 runs (65 atoms): 64 to 88 s each on 16 vCPUs (AMD EPYC).", "HSE06 single point, in the DFT code, 2 runs (65 atoms): 344 to 443 s each on 16 vCPUs (AMD EPYC).", "HSE06 single point, in the DFT code (65 atoms): 368 s on 60 vCPUs (Intel Xeon).", "RPA+ single point on r²SCAN's orbitals, in the DFT code, 2 runs (65 atoms): 1,935 to 2,961 s each on 60 vCPUs (AMD EPYC, Intel Xeon).", "RPA+ single point on HSE06's orbitals, in the DFT code, 2 runs (65 atoms): 2,218 to 5,205 s each on 60 vCPUs (AMD EPYC, Intel Xeon)."]}